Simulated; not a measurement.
{"material": "F-43m BN(110) on R-3m CsICl₂(11-20)", "family": "junctions of semiconductors and insulators", "design": {"substrate": "CsICl2", "film": "BN F-43m", "fit": 1}, "method": "One abrupt interface between two stoichiometric slabs in vacuum, at 0 K, with the film strained to the substrate. Indices are on the axes of each space group's standard setting. Each crystal was relaxed beforehand in r²SCAN+rVV10 in VASP. The learned potential PET-MAD ranked its faces and endings, and with D3 chose the arrangement, and but for magnetic metals and some other magnets set the film's thinning and inner displacements and each slab's far face, which DFT holds as they are. r²SCAN+rVV10 in our DFT code (PAW, 480 eV, dipole correction) relaxed up to 6 Å on each side of the interface, and the same atoms of each slab alone, for up to three pairs of endings. The values are those of the pair with the highest work of separation less the cost of its two cuts, which is the potential's. Band edges are those of the unstrained bulk crystals in HSE06, plus any spin–orbit shift from r²SCAN in VASP, lined up by the atoms' potentials in each slab's middle, and followed to the interface along any field there.", "check_against_measurements": {"summary": "The valence offsets were compared with published measurements on 103 pairs, whatever face was measured, and the conduction offsets on 40, many of them derived from measured gaps. They were 0.91 and 0.93 eV off (root mean square). Half of the valence offsets were within 0.38 eV, but 19 missed by over 1 eV, and the worst by 3.9 eV. Sorted afterwards, those with a face that is said to be made neutral by a partly filled plane, or with a warning of a field, did no better than predicting no change, and those with a gap of over 6 eV were about 1.2 eV off. The work and the dipole are unchecked. About a fifth of the library was added after this comparison: most of its magnets, ordered alloys and semimetals, every crystal of over 24 atoms, and those with Pr, Nd or a noble gas.", "properties": {"valence offset": {"bar": "missed, with a mean error in a change of 0.92 eV, against a bar of 0.35 and 1.76 for predicting no change", "least_change_taken_as_resolved": "0.95 eV"}, "conduction offset": {"bar": "missed, with a mean error in a change of 0.70 eV, against a bar of 0.35 and 1.42 for predicting no change", "least_change_taken_as_resolved": "0.95 eV"}}}, "known_limit": "Our DFT code often warns that a k-mesh, which is shifted off Γ, lacks the crystal's symmetry. For 107 bulk crystals with that warning, the HSE06 gaps were within 0.1 eV of VASP's. Its effect on the slabs is untested.", "warnings": ["Nothing tests whether the two crystals would react, or whether this interface could be grown. Other faces, endings or oxygen contents can give very different values."], "substrate": {"formula": "CsICl2", "space_group": "R-3m", "lattice_lengths_A": [6.236, 6.236, 12.248], "face": "(11-20)", "cells_in_the_ending": 1, "outer_planes_before_relaxing": "CsICl₂, CsICl₂ at 3.1 Å", "hse06_gap_eV": 3.21, "r2scan_rvv10_gap_without_spin_orbit_coupling_eV": 2.47, "spin_orbit_coupling_included": true, "bare_ionisation_energy_eV": 6.58, "bare_electron_affinity_eV": 3.37}, "film": {"formula": "BN", "space_group": "F-43m", "lattice_lengths_A": [3.611, 3.611, 3.611], "face": "(110)", "cells_in_the_ending": 1, "outer_planes_before_relaxing": "BN, BN at 1.3 Å, BN at 2.6 Å", "note": "The lattice lengths are the unstrained crystal's, and the bare levels the strained film's.", "hse06_gap_eV": 5.79, "r2scan_rvv10_gap_without_spin_orbit_coupling_eV": 4.96, "spin_orbit_coupling_included": false, "bare_ionisation_energy_eV": 7.89, "bare_electron_affinity_eV": 2.09}, "fit": "10 cells of BN(110) on 2 of CsICl₂(11-20), with [3-32] along [2-201], in 88.2 Å² and 268 atoms; the film is strained by −2.1% and −2.3% in the plane and +0.6% along its normal", "values": {"valence_offset_eV": -1.48, "conduction_offset_eV": 1.1, "work_of_separation_J_per_m2": 0.26, "shortest_distance_across_A": 3.32, "interface_dipole_eV": -0.17, "alignment": "straddling (type I), with the lower conduction edge in CsICl₂ and the higher valence edge in CsICl₂"}, "standard_errors": {}, "definitions": {"valence_offset_eV": "The film's valence edge less the substrate's.", "conduction_offset_eV": "The film's conduction edge less the substrate's.", "work_of_separation_J_per_m2": "The energy to part the interface into two relaxed slabs, with the film still strained.", "shortest_distance_across_A": "The shortest distance between an atom of the substrate and one of the film.", "interface_dipole_eV": "How far joining raises the film's levels against the substrate's, from where a common vacuum level puts them."}, "search": ["the learned potential PET-MAD, with D3's dispersion, relaxed 32 placings, and has a work of separation of 0.27 J/m² for this one", "CsICl₂ ends, before relaxing and in one cell of its face, in CsICl₂, CsICl₂ at 3.1 Å", "BN ends, before relaxing and in one cell of its face, in BN, BN at 1.3 Å, BN at 2.6 Å"], "other_endings": [], "bonding": "shortest distance across 3.32 Å (N–Cl, the film's atom first); contacts within 1.17 times their covalent radii and 0.7 Å of both atoms' shortest: N–Cs 1.1 per nm² at 3.44 Å, B–Cs 1.1 per nm² at 3.83 Å", "structure": {"cell_A": [[-1.701, 8.101, 0.0], [-10.887, 0.0, 0.0], [0.0, 0.0, 46.08]], "symbols": "Cs I Cl Cl Cs I Cl Cl Cs I Cl Cl Cs I Cl Cl Cs I Cl Cl Cs I Cl Cl Cs I Cl Cl Cs I Cl Cl Cs I Cl Cl Cs I Cl Cl Cs I Cl Cl Cs I Cl Cl B N B N B N B N B N B N B N B N B N B N B N B N B N B N B N B N B N B N B N B N B N B N B N B N B N B N B N B N B N B N B N B N B N B N B N B N B N B N B N B N B N B N B N B N B N B N B N B N B N B N B N B N B N B N B N B N B N B N B N B N B N B N B N B N B N B N B N B N B N B N B N B N B N B N B N B N B N B N B N B N B N B N B N B N B N B N B N B N B N B N B N B N B N B N B N B N B N B N B N B N B N B N B N B N B N B N B N B N B N B N", "substrate_atoms": 48, "positions_from_the_learned_potential_A": [[-3.57, 4.05, 7.44], [-4.43, 8.1, 7.09], [-0.9, 1.79, 7.13], [-6.26, 6.3, 7.13], [-1.71, 8.1, 10.32], [-0.86, 4.05, 10.42], [-4.4, 5.76, 10.41], [-2.76, 2.34, 10.42], [-3.57, 4.05, 13.53], [-4.42, 8.1, 13.53], [-0.81, 1.69, 13.53], [-6.34, 6.41, 13.53], [-1.7, 8.1, 16.65], [-0.85, 4.05, 16.65], [-4.38, 5.74, 16.65], [-2.76, 2.36, 16.65], [-3.55, 4.04, 19.86], [-2.7, 0.03, 19.76], [-0.77, 1.72, 19.74], [-6.31, 6.46, 19.78], [-5.44, 0.05, 22.94], [-11.68, 4.07, 23.06], [-4.37, 5.81, 22.9], [-2.62, 2.3, 22.96], [-9.02, 4.05, 7.44], [-9.87, 8.1, 7.09], [-6.34, 1.79, 7.13], [-11.7, 6.3, 7.13], [-7.15, 8.1, 10.32], [-6.3, 4.05, 10.42], [-9.84, 5.76, 10.41], [-8.2, 2.34, 10.42], [-9.02, 4.05, 13.53], [-9.87, 8.1, 13.53], [-6.25, 1.69, 13.53], [-11.78, 6.41, 13.53], [-7.14, 8.1, 16.65], [-6.29, 4.05, 16.65], [-9.82, 5.74, 16.65], [-8.21, 2.36, 16.65], [-8.99, 4.09, 19.88], [-9.85, 8.09, 19.77], [-6.24, 1.68, 19.77], [-11.76, 6.39, 19.77], [-10.82, 0.04, 22.77], [-6.26, 4.1, 22.84], [-9.9, 5.92, 23.07], [-8.12, 2.34, 22.95], [-3.47, 2.19, 38.76], [-3.11, 0.83, 38.99], [-2.22, 0.61, 37.73], [-1.08, 1.63, 37.71], [-11.1, 1.42, 36.39], [-3.07, 0.82, 36.41], [-2.22, 0.62, 35.13], [-1.07, 1.63, 35.13], [-3.65, 2.24, 33.85], [-3.08, 0.82, 33.85], [-2.22, 0.62, 32.56], [-1.07, 1.63, 32.56], [-11.1, 1.43, 31.28], [-3.08, 0.82, 31.28], [-2.22, 0.62, 29.99], [-1.07, 1.63, 29.99], [-11.1, 1.42, 28.73], [-3.08, 0.82, 28.72], [-2.22, 0.61, 27.4], [-1.09, 1.63, 27.41], [-10.93, 1.39, 26.37], [-3.12, 0.83, 26.13], [-6.9, 3.0, 38.76], [-6.55, 1.64, 38.99], [-5.65, 1.42, 37.73], [-4.52, 2.44, 37.71], [-3.65, 2.24, 36.39], [-6.51, 1.63, 36.41], [-5.66, 1.43, 35.13], [-4.5, 2.44, 35.13], [-7.08, 3.05, 33.85], [-6.51, 1.63, 33.85], [-5.66, 1.43, 32.56], [-4.5, 2.44, 32.56], [-3.65, 2.24, 31.28], [-6.51, 1.63, 31.28], [-5.66, 1.43, 29.99], [-4.5, 2.44, 29.99], [-3.65, 2.23, 28.74], [-6.51, 1.63, 28.71], [-5.66, 1.43, 27.4], [-4.52, 2.44, 27.41], [-3.47, 2.2, 26.37], [-6.55, 1.63, 26.11], [-10.34, 3.81, 38.76], [-9.98, 2.45, 38.99], [-9.09, 2.23, 37.73], [-7.95, 3.25, 37.71], [-7.08, 3.05, 36.39], [-9.95, 2.44, 36.41], [-9.09, 2.24, 35.13], [-7.94, 3.25, 35.13], [-10.52, 3.86, 33.85], [-9.95, 2.44, 33.85], [-9.09, 2.24, 32.56], [-7.94, 3.25, 32.56], [-7.08, 3.05, 31.28], [-9.95, 2.44, 31.28], [-9.09, 2.24, 29.99], [-7.94, 3.25, 29.99], [-7.09, 3.05, 28.74], [-9.94, 2.44, 28.71], [-9.09, 2.23, 27.39], [-7.95, 3.24, 27.4], [-6.9, 3.0, 26.36], [-10.0, 2.44, 26.13], [-5.74, 7.86, 38.76], [-5.39, 6.5, 38.99], [-4.5, 6.29, 37.73], [-3.36, 7.3, 37.71], [-2.49, 7.1, 36.39], [-5.35, 6.49, 36.41], [-4.5, 6.29, 35.13], [-3.35, 7.3, 35.13], [-5.93, 7.91, 33.85], [-5.36, 6.49, 33.85], [-4.5, 6.29, 32.56], [-3.35, 7.3, 32.56], [-2.49, 7.1, 31.28], [-5.36, 6.49, 31.28], [-4.5, 6.29, 29.99], [-3.35, 7.3, 29.99], [-2.49, 7.09, 28.74], [-5.36, 6.48, 28.71], [-4.5, 6.28, 27.4], [-3.36, 7.3, 27.42], [-2.32, 7.05, 26.38], [-5.41, 6.5, 26.14], [-7.48, 0.57, 38.76], [-8.83, 7.31, 38.99], [-7.93, 7.1, 37.73], [-5.1, 0.01, 37.71], [-5.93, 7.91, 36.39], [-8.79, 7.3, 36.41], [-7.94, 7.1, 35.13], [-5.08, 0.01, 35.13], [-7.66, 0.62, 33.85], [-8.79, 7.3, 33.85], [-7.94, 7.1, 32.56], [-5.08, 0.01, 32.56], [-5.93, 7.91, 31.28], [-8.79, 7.3, 31.28], [-7.94, 7.1, 29.99], [-5.08, 0.01, 29.99], [-5.93, 7.9, 28.74], [-8.79, 7.3, 28.71], [-7.93, 7.1, 27.4], [-5.1, 0.01, 27.42], [-5.75, 7.86, 26.39], [-8.82, 7.3, 26.11], [-10.92, 1.38, 38.76], [-10.56, 0.02, 38.99], [-11.37, 7.91, 37.73], [-8.53, 0.82, 37.71], [-7.66, 0.61, 36.39], [-10.53, 0.01, 36.41], [-11.37, 7.91, 35.13], [-8.52, 0.82, 35.13], [-11.1, 1.43, 33.85], [-10.53, 0.01, 33.85], [-11.37, 7.91, 32.56], [-8.52, 0.82, 32.56], [-7.66, 0.62, 31.28], [-10.53, 0.01, 31.28], [-11.37, 7.91, 29.99], [-8.52, 0.82, 29.99], [-7.66, 0.61, 28.73], [-10.53, 0.01, 28.71], [-11.37, 7.9, 27.39], [-8.53, 0.81, 27.4], [-7.48, 0.57, 26.36], [-10.58, 0.01, 26.12], [-2.89, 4.62, 38.76], [-2.53, 3.26, 38.99], [-1.64, 3.04, 37.73], [-11.39, 4.06, 37.71], [-10.52, 3.86, 36.39], [-2.5, 3.25, 36.41], [-1.64, 3.05, 35.13], [-11.38, 4.06, 35.13], [-3.07, 4.67, 33.85], [-2.5, 3.25, 33.85], [-1.64, 3.05, 32.56], [-11.38, 4.06, 32.56], [-10.52, 3.86, 31.28], [-2.5, 3.25, 31.28], [-1.64, 3.05, 29.99], [-11.38, 4.06, 29.99], [-10.52, 3.85, 28.73], [-2.5, 3.25, 28.72], [-1.64, 3.05, 27.4], [-11.39, 4.06, 27.41], [-10.34, 3.81, 26.35], [-2.54, 3.26, 26.14], [-6.32, 5.43, 38.76], [-5.97, 4.07, 38.99], [-5.07, 3.86, 37.73], [-3.94, 4.87, 37.71], [-3.07, 4.67, 36.39], [-5.93, 4.06, 36.41], [-5.08, 3.86, 35.13], [-3.93, 4.87, 35.13], [-6.51, 5.48, 33.85], [-5.93, 4.06, 33.85], [-5.08, 3.86, 32.56], [-3.93, 4.87, 32.56], [-3.07, 4.67, 31.28], [-5.93, 4.06, 31.28], [-5.08, 3.86, 29.99], [-3.93, 4.87, 29.99], [-3.07, 4.67, 28.73], [-5.94, 4.05, 28.72], [-5.08, 3.85, 27.4], [-3.94, 4.87, 27.41], [-2.9, 4.63, 26.36], [-5.97, 4.07, 26.14], [-9.76, 6.24, 38.76], [-9.41, 4.88, 38.99], [-8.51, 4.67, 37.73], [-7.38, 5.68, 37.71], [-6.5, 5.48, 36.39], [-9.37, 4.87, 36.41], [-8.51, 4.67, 35.13], [-7.36, 5.68, 35.13], [-9.94, 6.29, 33.85], [-9.37, 4.87, 33.85], [-8.51, 4.67, 32.56], [-7.36, 5.68, 32.56], [-6.51, 5.48, 31.28], [-9.37, 4.87, 31.28], [-8.51, 4.67, 29.99], [-7.36, 5.68, 29.99], [-6.51, 5.47, 28.74], [-9.37, 4.86, 28.71], [-8.51, 4.66, 27.39], [-7.39, 5.68, 27.41], [-6.33, 5.43, 26.37], [-9.4, 4.87, 26.13], [-2.31, 7.05, 38.76], [-1.96, 5.69, 38.99], [-11.95, 5.48, 37.73], [-10.81, 6.49, 37.71], [-9.94, 6.29, 36.39], [-1.92, 5.68, 36.41], [-11.95, 5.48, 35.13], [-10.8, 6.49, 35.13], [-2.49, 7.1, 33.85], [-1.92, 5.68, 33.85], [-11.95, 5.48, 32.56], [-10.8, 6.49, 32.56], [-9.94, 6.29, 31.28], [-1.92, 5.68, 31.28], [-11.95, 5.48, 29.99], [-10.8, 6.49, 29.99], [-9.94, 6.28, 28.73], [-1.92, 5.68, 28.71], [-11.95, 5.48, 27.39], [-10.81, 6.49, 27.4], [-9.76, 6.24, 26.35], [-1.97, 5.69, 26.13]], "relaxed_positions_A": [[-3.57, 4.05, 7.44], [-4.43, 8.1, 7.09], [-0.9, 1.79, 7.13], [-6.26, 6.3, 7.13], [-1.71, 8.1, 10.32], [-0.86, 4.05, 10.42], [-4.4, 5.76, 10.41], [-2.76, 2.34, 10.42], [-3.57, 4.05, 13.53], [-4.42, 8.1, 13.53], [-0.81, 1.69, 13.53], [-6.34, 6.41, 13.53], [-1.7, 8.1, 16.65], [-0.85, 4.05, 16.65], [-4.38, 5.74, 16.65], [-2.76, 2.36, 16.65], [-3.55, 4.05, 19.79], [-2.71, 0.04, 19.74], [-0.79, 1.73, 19.73], [-6.32, 6.45, 19.75], [-5.44, 0.03, 22.83], [-11.71, 4.08, 23.02], [-4.37, 5.81, 22.83], [-2.65, 2.3, 22.9], [-9.02, 4.05, 7.44], [-9.87, 8.1, 7.09], [-6.34, 1.79, 7.13], [-11.7, 6.3, 7.13], [-7.15, 8.1, 10.32], [-6.3, 4.05, 10.42], [-9.84, 5.76, 10.41], [-8.2, 2.34, 10.42], [-9.02, 4.05, 13.53], [-9.87, 8.1, 13.53], [-6.25, 1.69, 13.53], [-11.78, 6.41, 13.53], [-7.14, 8.1, 16.65], [-6.29, 4.05, 16.65], [-9.82, 5.74, 16.65], [-8.21, 2.36, 16.65], [-9.0, 4.07, 19.83], [-9.85, 8.09, 19.75], [-6.25, 1.69, 19.76], [-11.76, 6.39, 19.76], [-10.86, 0.04, 22.71], [-6.27, 4.09, 22.82], [-9.92, 5.92, 23.04], [-8.14, 2.33, 22.93], [-3.47, 2.19, 38.78], [-3.12, 0.82, 39.01], [-2.22, 0.61, 37.75], [-1.09, 1.62, 37.72], [-11.1, 1.42, 36.4], [-3.08, 0.81, 36.42], [-2.23, 0.61, 35.14], [-1.07, 1.62, 35.14], [-3.66, 2.23, 33.86], [-3.08, 0.81, 33.86], [-2.23, 0.61, 32.58], [-1.07, 1.62, 32.58], [-11.11, 1.42, 31.29], [-3.08, 0.81, 31.29], [-2.23, 0.61, 30.01], [-1.07, 1.62, 30.01], [-11.1, 1.41, 28.74], [-3.08, 0.81, 28.73], [-2.22, 0.6, 27.4], [-1.08, 1.61, 27.43], [-10.93, 1.38, 26.37], [-3.12, 0.81, 26.14], [-6.91, 3.0, 38.78], [-6.55, 1.63, 39.01], [-5.66, 1.42, 37.75], [-4.52, 2.43, 37.72], [-3.65, 2.23, 36.4], [-6.52, 1.62, 36.42], [-5.66, 1.42, 35.14], [-4.51, 2.43, 35.14], [-7.09, 3.04, 33.86], [-6.52, 1.62, 33.86], [-5.66, 1.42, 32.58], [-4.51, 2.43, 32.58], [-3.66, 2.23, 31.29], [-6.52, 1.62, 31.29], [-5.66, 1.42, 30.01], [-4.51, 2.43, 30.01], [-3.64, 2.23, 28.74], [-6.52, 1.62, 28.73], [-5.65, 1.42, 27.4], [-4.51, 2.43, 27.43], [-3.48, 2.19, 26.36], [-6.54, 1.63, 26.14], [-10.34, 3.81, 38.78], [-9.99, 2.44, 39.01], [-9.09, 2.23, 37.75], [-7.96, 3.24, 37.72], [-7.09, 3.04, 36.4], [-9.95, 2.43, 36.42], [-9.1, 2.23, 35.14], [-7.95, 3.24, 35.14], [-10.53, 3.85, 33.86], [-9.95, 2.43, 33.86], [-9.1, 2.23, 32.58], [-7.95, 3.24, 32.58], [-7.09, 3.04, 31.29], [-9.95, 2.43, 31.29], [-9.1, 2.23, 30.01], [-7.95, 3.24, 30.01], [-7.09, 3.03, 28.74], [-9.95, 2.42, 28.73], [-9.08, 2.23, 27.39], [-7.95, 3.24, 27.42], [-6.91, 3.0, 26.36], [-9.99, 2.43, 26.14], [-5.75, 7.86, 38.78], [-5.4, 6.49, 39.01], [-4.5, 6.28, 37.75], [-3.37, 7.3, 37.72], [-2.5, 7.09, 36.4], [-5.36, 6.48, 36.42], [-4.51, 6.28, 35.14], [-3.35, 7.29, 35.14], [-5.93, 7.9, 33.86], [-5.36, 6.48, 33.86], [-4.51, 6.28, 32.58], [-3.35, 7.29, 32.58], [-2.5, 7.09, 31.29], [-5.36, 6.48, 31.29], [-4.51, 6.28, 30.01], [-3.35, 7.29, 30.01], [-2.49, 7.08, 28.74], [-5.36, 6.48, 28.73], [-4.5, 6.27, 27.4], [-3.36, 7.29, 27.43], [-2.33, 7.04, 26.37], [-5.4, 6.48, 26.15], [-7.49, 0.57, 38.78], [-8.83, 7.3, 39.01], [-7.94, 7.09, 37.75], [-5.1, 0.0, 37.72], [-5.93, 7.9, 36.4], [-8.8, 7.29, 36.42], [-7.94, 7.09, 35.14], [-5.09, 0.0, 35.14], [-7.67, 0.61, 33.86], [-8.8, 7.29, 33.86], [-7.94, 7.09, 32.58], [-5.09, 0.0, 32.58], [-5.93, 7.9, 31.29], [-8.8, 7.29, 31.29], [-7.94, 7.09, 30.01], [-5.09, 0.0, 30.01], [-5.92, 7.9, 28.75], [-8.79, 7.29, 28.73], [-7.93, 7.09, 27.4], [-5.1, 0.0, 27.43], [-5.75, 7.85, 26.39], [-8.83, 7.3, 26.13], [-10.92, 1.38, 38.78], [-10.57, 0.01, 39.01], [-11.37, 7.9, 37.75], [-8.54, 0.81, 37.72], [-7.67, 0.61, 36.4], [-10.53, 0.0, 36.42], [-11.38, 7.9, 35.14], [-8.53, 0.81, 35.14], [-11.11, 1.42, 33.86], [-10.53, 0.0, 33.86], [-11.38, 7.9, 32.58], [-8.53, 0.81, 32.58], [-7.67, 0.61, 31.29], [-10.53, 0.0, 31.29], [-11.38, 7.9, 30.01], [-8.53, 0.81, 30.01], [-7.66, 0.61, 28.74], [-10.53, -0.01, 28.72], [-11.36, 7.89, 27.39], [-8.53, 0.81, 27.42], [-7.49, 0.57, 26.36], [-10.58, 0.01, 26.13], [-2.89, 4.62, 38.78], [-2.54, 3.25, 39.01], [-1.64, 3.04, 37.75], [-11.4, 4.05, 37.72], [-10.52, 3.85, 36.4], [-2.5, 3.24, 36.42], [-1.65, 3.04, 35.14], [-11.38, 4.05, 35.14], [-3.08, 4.66, 33.86], [-2.5, 3.24, 33.86], [-1.65, 3.04, 32.58], [-11.38, 4.05, 32.58], [-10.53, 3.85, 31.29], [-2.5, 3.24, 31.29], [-1.65, 3.04, 30.01], [-11.38, 4.05, 30.01], [-10.52, 3.85, 28.74], [-2.49, 3.24, 28.73], [-1.64, 3.03, 27.39], [-11.39, 4.05, 27.42], [-10.35, 3.8, 26.34], [-2.54, 3.25, 26.15], [-6.33, 5.43, 38.78], [-5.98, 4.06, 39.01], [-5.08, 3.85, 37.75], [-3.95, 4.86, 37.72], [-3.07, 4.66, 36.4], [-5.94, 4.05, 36.42], [-5.08, 3.85, 35.14], [-3.93, 4.86, 35.14], [-6.51, 5.47, 33.86], [-5.94, 4.05, 33.86], [-5.08, 3.85, 32.58], [-3.93, 4.86, 32.58], [-3.08, 4.66, 31.29], [-5.94, 4.05, 31.29], [-5.08, 3.85, 30.01], [-3.93, 4.86, 30.01], [-3.07, 4.66, 28.74], [-5.94, 4.05, 28.73], [-5.07, 3.84, 27.41], [-3.94, 4.86, 27.43], [-2.91, 4.61, 26.36], [-5.96, 4.05, 26.16], [-9.77, 6.24, 38.78], [-9.41, 4.87, 39.01], [-8.52, 4.66, 37.75], [-7.38, 5.68, 37.72], [-6.51, 5.47, 36.4], [-9.37, 4.86, 36.42], [-8.52, 4.66, 35.14], [-7.37, 5.67, 35.14], [-9.95, 6.28, 33.86], [-9.38, 4.86, 33.86], [-8.52, 4.66, 32.58], [-7.37, 5.67, 32.58], [-6.51, 5.47, 31.29], [-9.38, 4.86, 31.29], [-8.52, 4.66, 30.01], [-7.37, 5.67, 30.01], [-6.51, 5.47, 28.74], [-9.38, 4.86, 28.73], [-8.51, 4.66, 27.39], [-7.38, 5.67, 27.42], [-6.34, 5.42, 26.37], [-9.4, 4.86, 26.14], [-2.31, 7.05, 38.78], [-1.96, 5.68, 39.01], [-11.95, 5.47, 37.75], [-10.82, 6.49, 37.72], [-9.95, 6.28, 36.4], [-1.92, 5.67, 36.42], [-11.96, 5.47, 35.14], [-10.8, 6.48, 35.14], [-2.5, 7.09, 33.86], [-1.92, 5.67, 33.86], [-11.96, 5.47, 32.58], [-10.8, 6.48, 32.58], [-9.95, 6.28, 31.29], [-1.92, 5.67, 31.29], [-11.96, 5.47, 30.01], [-10.8, 6.48, 30.01], [-9.94, 6.28, 28.74], [-1.92, 5.67, 28.72], [-11.94, 5.46, 27.39], [-10.81, 6.48, 27.41], [-9.77, 6.23, 26.34], [-1.97, 5.68, 26.14]], "largest_force_eV_per_A": 0.219}, "run_times": ["structure search with the learned potential PET-MAD and D3 (268 atoms): 986 s on 16 vCPUs (AMD EPYC).", "r²SCAN+rVV10 potentials and edges of a bulk crystal in our DFT code, 2 runs (2 to 4 atoms): 5 to 6 s each on 16 vCPUs (AMD EPYC, Intel Xeon).", "HSE06 band edges of a bulk crystal in our DFT code, 2 runs (2 to 4 atoms): 6 s each on 16 vCPUs (AMD EPYC).", "r²SCAN+rVV10 relaxation of a slab in our DFT code, 3 runs (48 to 268 atoms): 32 to 561 s each on 16 vCPUs (AMD EPYC, Intel Xeon).", "r²SCAN+rVV10 single point of a slab in our DFT code, 3 runs (48 to 268 atoms): 47 to 196 s each on 16 vCPUs (AMD EPYC, Intel Xeon)."]}